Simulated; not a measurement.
{"title": "A molecule breaks one of a surface atom's bonds (the etchant: H₂O; the proton's relay: a group of the surface; the surface: α-cristobalite SiO₂(101) with 4.9 NH₂ per nm²; the site: 1; the bond: to *O (a back bond); the atom's end groups: (OH)₃; the atom's bonds to the solid: 1; the earlier steps: 2 × H₂O)", "sort": "a molecule breaks one of a surface atom's bonds", "series": [{"series": "A molecule breaks one of a surface atom's bonds (the etchant: H₂O; the surface: α-cristobalite SiO₂(101) with 4.9 NH₂ per nm²; the site: 1; the bond: to *O (a back bond); the atom's end groups: (OH)₃; the atom's bonds to the solid: 1; the earlier steps: 2 × H₂O)", "what_changes": "the proton's relay", "here": "a group of the surface"}, {"series": "A molecule breaks one of a surface atom's bonds (the etchant: H₂O; the proton's relay: a group of the surface; the atom's end groups: (OH)₃; the atom's bonds to the solid: 1; the earlier steps: 2 × H₂O; the kind of bond: one to the solid)", "what_changes": "the surface and its site", "here": "α-cristobalite SiO₂(101) with 4.9 NH₂ per nm²; site 1; (*O)Si(OH)₃; bond to *O (a back bond)"}, {"series": "A molecule breaks one of a surface atom's bonds (the etchant: H₂O; the proton's relay: a group of the surface; the surface: α-cristobalite SiO₂(101) with 4.9 NH₂ per nm²; the site: 1; the atom's end groups at first: (OH); the kind of bond: one to the solid; the earlier steps' gas: H₂O)", "what_changes": "the number of earlier steps on that atom", "here": "2, (*O)Si(OH)₃, bond to *O (a back bond)"}], "method": "The structures were to be converged with r²SCAN+rVV10 on a slab, in VASP 6.6.1, after any search for them with a learned potential.", "no_result": "The step wasn't searched, since no OH or NH group lies near enough to relay the proton.", "run_times": ["relaxations with the learned potential PET-MAD and D3(BJ), 2 runs (119 to 125 atoms): 154 to 578 s each on 8 vCPUs (AMD EPYC, Intel Xeon).", "r²SCAN+rVV10 relaxation in VASP, with the learned potential PET-MAD choosing the steps, 11 runs (119 to 125 atoms): 238 to 841 s each on 32 vCPUs (AMD EPYC, Intel Xeon).", "r²SCAN+rVV10 single point in VASP, after a rough start in RPBE, 11 runs (119 to 125 atoms): 237 to 430 s each on 32 vCPUs (AMD EPYC, Intel Xeon).", "search for the lowest product with the learned potential PET-MAD and D3(BJ), 2 runs (122 to 125 atoms): 516 to 538 s each on 16 vCPUs (AMD EPYC).", "r²SCAN+rVV10 relaxation of a molecule in VASP, with the learned potential PET-MAD choosing the steps (3 atoms): 79 s on 8 vCPUs (AMD EPYC).", "r²SCAN+rVV10 single point of a molecule in VASP, after a rough start in RPBE (3 atoms): 91 s on 8 vCPUs (AMD EPYC)."]}